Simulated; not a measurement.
{"formula": "TiMo5Si2", "space_group": "P-4m2", "property": "Bader charges", "method": {"name": "r²SCAN, with Bader's analysis of the density", "program": "our DFT code", "known_error": "In our tests on over 100 crystals, our DFT code's and VASP's mean charges of an element differed by 0.01 e in the median, and by about 0.3 e at most, in perchlorates, where our DFT code's match a calculation with all the electrons."}, "notes": ["Sites are numbered by element in the order of the structure's list, and are given only where an element's atoms differ by 0.05 e or more.", "A Bader charge is not an oxidation state: in a salt it's usually smaller, and in an alloy it also counts how the atoms share the space.", "Our own script averages the atoms' charges, and gives any maximum of the density on a bond between two like atoms of a non-metal or metalloid to those atoms.", "Electrons between the atoms, as in an electride, count as an atom's unless the density has a maximum there."], "values": {"mean_charges_e": {"Ti": 1.25, "Mo": 0.06, "Si": -0.78}, "charges_of_unlike_sites_e": {"Mo1": -0.06, "Mo2": 0.1}, "mean_basin_volumes_Å3": {"Ti": 9.4, "Mo": 15.3, "Si": 15.4}}, "structure": {"cell": {"a": 4.909, "c": 4.836}, "sites": [["Ti", "1a", 0, 0, 0], ["Mo", "1d", 0, 0, 0.5], ["Mo", "4k", 0.2506, 0.5, 0.2516], ["Si", "2g", 0, 0.5, 0.7542]], "relaxed_in": "r²SCAN", "starting_structure": "a guess, made by putting other elements into another crystal's structure, and relaxing or resizing it with learned potentials"}, "ground_state": {"method": "r²SCAN", "program": "our DFT code", "energy_above_hull_meV_per_atom": 0, "magnetic_order": "none"}, "run_times": {"this_property": ["Our DFT code, r²SCAN single point with Bader charges (8 atoms, 686 k-points): 30 s on 4 vCPUs (AMD EPYC)."]}}